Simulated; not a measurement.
{"formula": "Ga2Sn2Se5", "space_group": "Pna2_1", "property": "orbital make-up of the electronic states", "method": {"name": "r²SCAN+rVV10, with Löwdin's projections of the states", "program": "our DFT code", "known_error": "In our tests on 61 crystals, our DFT code and VASP agreed within 0.05 eV on a centre and 1 point on a share nine times in ten, but another choice of orbitals often changes a share by 10 to 60% of itself, and typically moves a centre by 0.1 eV, or by 0.3 for an early metal's d and 0.7 for a metal's p."}, "notes": ["Our DFT code projects the states on free atoms' orbitals, made orthogonal by Löwdin's method, and our own script averages over energy, so counts and shares are approximate.", "A shell's centre is the mean energy of the middle 80% of its filled states, over all its element's atoms, and its marks are the means around their 10% and 90% points. Its count includes its share of the bonds, so a formally empty shell has one too.", "Energies are from the valence-band top, and states are counted down to −17 eV. A shell may have gaps between its marks, so its centre is a mean and needn't be a level. Weight in a distant band can pull a mark far out, and the centre too.", "The shares of the highest filled and the lowest empty state are means over any states that are degenerate with them. Those within 0.3 eV can differ, since a flatter band nearby can outweigh that state.", "The rest of the states lies in shells that aren't named, such as most elements' outer s, or in no orbital, as between the atoms.", "These states are calculated without spin–orbit coupling, which would split Se 4p and Sn 5p.", "The remaining notes are on the crystal's structure and ground state.", "The gap in r²SCAN+rVV10 is typically 20 to 30% too narrow, by our tests."], "structure": {"cell": {"a": 12.887, "b": 6.513, "c": 11.386}, "sites": [["Ga", "4a", 0.178, 0.1519, 0], ["Ga", "4a", 0.2273, 0.6449, 0.1679], ["Sn", "4a", 0.0243, 0.4408, 0.5248], ["Sn", "4a", 0.0377, 0.0567, 0.2946], ["Se", "4a", -0.003, 0.1395, 0.0568], ["Se", "4a", 0.0523, 0.6424, 0.2474], ["Se", "4a", 0.1774, 0.9597, 0.8172], ["Se", "4a", 0.2148, 0.4963, 0.6504], ["Se", "4a", 0.2238, 0.5021, 0.9745]], "relaxed_in": "r²SCAN+rVV10", "starting_structure": "a guess, made by putting other elements into another crystal's structure, and relaxing or resizing it with learned potentials"}, "values": {"filled_shells": {"Ga 4s": {"electrons_per_atom": 1.0, "centre_eV": -7.41, "lower_mark_eV": -13.7, "upper_mark_eV": -4.5}, "Ga 4p": {"electrons_per_atom": 1.8, "centre_eV": null, "lower_mark_eV": null, "upper_mark_eV": -1.8}, "Sn 5s": {"electrons_per_atom": 1.8, "centre_eV": -5.57, "lower_mark_eV": -8.3, "upper_mark_eV": -0.7}, "Sn 5p": {"electrons_per_atom": 1.8, "centre_eV": null, "lower_mark_eV": null, "upper_mark_eV": -1.0}, "Se 4p": {"electrons_per_atom": 4.5, "centre_eV": -2.67, "lower_mark_eV": -6.0, "upper_mark_eV": -0.9}}, "shares_within_0.3_eV_of_the_valence_band_top_percent": {"Se 4p": 67, "Sn 5s": 21, "Sn 5p": 9, "Ga 4p": 1, "the rest": 2}, "shares_within_0.3_eV_of_the_conduction_band_bottom_percent": {"Sn 5p": 55, "Se 4p": 18, "Sn 5s": 7, "Ga 4p": 5, "Ga 4s": 4, "the rest": 12}, "shares_of_the_highest_filled_state_percent": {"Se 4p": 69, "Sn 5s": 21, "Sn 5p": 8, "Ga 4p": 1, "the rest": 2}, "shares_of_the_lowest_empty_state_percent": {"Sn 5p": 60, "Se 4p": 15, "Sn 5s": 5, "Ga 4s": 4, "Ga 4p": 4, "the rest": 13}}, "ground_state": {"method": "r²SCAN+rVV10", "program": "our DFT code", "energy_above_hull_meV_per_atom": 0, "magnetic_order": "none"}, "notes_on_the_results": {"notes": ["Part of Ga 4p lies far down, among the s bands, which pull its lower mark down to −13.1 eV, and can pull its centre too, which comes out at −5.92 eV, so neither is given as a value.", "Part of Sn 5p lies far down, among the s bands, which pull its lower mark down to −11.0 eV, and can pull its centre too, which comes out at −3.34 eV, so neither is given as a value."]}, "run_times": {"this_property": ["Our DFT code, r²SCAN+rVV10 single point with density of states (36 atoms, 36 k-points, 225-point k-mesh for the density of states): 5.9 min on 16 vCPUs (AMD EPYC)."]}}